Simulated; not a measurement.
{"material": "Fd-3m PrMg₂(110) on P2₁/c As₂Se₃(010)", "family": "metals on semiconductors and insulators", "design": {"substrate": "As2Se3", "film": "PrMg2", "fit": 1}, "method": "One abrupt interface between two stoichiometric slabs in vacuum, at 0 K, with the film strained to the substrate. Indices are on the axes of each space group's standard setting. Each crystal was relaxed beforehand in r²SCAN+rVV10 in VASP. The learned potential PET-MAD ranked its faces and endings, and with D3 chose the arrangement, and but for magnetic metals and some other magnets set the film's thinning and inner displacements and each slab's far face, which DFT holds as they are. r²SCAN+rVV10 in our DFT code (PAW, 480 eV, dipole correction) relaxed up to 6 Å on each side of the interface, and the same atoms of each slab alone, for up to three pairs of endings. The values are those of the pair with the highest work of separation less the cost of its two cuts, which is the potential's less what the bare slabs gain in DFT. Band edges are those of the unstrained bulk crystals in HSE06, plus any spin–orbit shift from r²SCAN in VASP, lined up by the atoms' potentials in each slab's middle, and followed to the interface along any field there.", "check_against_measurements": {"summary": "The barriers were compared with published measurements on 249 pairs, whatever face was measured and with a pair's two barriers related by its measured gap, and were 0.45 eV off for electrons and 0.53 for holes (root mean square), with the largest misses on wide gaps. Their differences between two substrates under one metal beat predicting none, though for electrons only narrowly without the gaps of over 5 eV, but those between two metals on one substrate didn't: they were 0.44 eV off against 0.38, though 70% of those measured at 0.2 eV or more had the right sign. The works were compared with those of 62 pairs, mostly from liquid drops on ceramics or glass and then raised by 28% (the median by which the solid metals' calculated surface energies exceed their liquids' measured surface tensions), and were 0.76 J/m² too high on average, most of all on nitrides, SiC and diamond, and their differences were worse than predicting none (1.04 against 0.54 J/m²). The dipole is unchecked. Where two metals' barriers were calculated to differ by 0.65 eV or more, the measured difference was typically a third of that, so a ranking of metals is the calculation's, and may not hold in real contacts. The 25 electron barriers that were calculated at 0.6 eV or less, with 1.5 eV or more for holes, were 0.5 eV too low on average. About a fifth of the library was added after this comparison: most of its magnets, ordered alloys and semimetals, every crystal of over 24 atoms, and those with Pr, Nd or a noble gas. Eleven electron barriers with those metals, seven of them Cr's, were then 0.77 eV off, or 0.43 without Cr on BN, which was 2.2 eV too low. Three more were stopped unfinished.", "properties": {"electron barrier": {"bar": "missed, with an error in a change of substrate of 0.63 eV, against a bar of 0.40 and 1.31 for predicting no change", "least_change_taken_as_resolved": "0.65 eV"}, "hole barrier": {"bar": "missed, with an error in a change of substrate of 0.80 eV, against a bar of 0.40 and 1.71 for predicting no change", "least_change_taken_as_resolved": "0.8 eV"}}, "failed": {"a barrier's change between two metals on one substrate": "an error of 0.44 eV, against a bar of 0.40 and 0.38 for predicting no change", "work of separation": "an error in a change of 1.04 J/m², against a bar of 0.45 and 0.54 for predicting no change"}}, "known_limit": "Against measurements of liquid metals on crystals with a gap, this method's works of separation did worse than predicting no change. They are those of ideal, clean faces, and can be many times the measured ones, above all on diamond, SiC and nitrides.", "warnings": ["The 4f electrons of Pr are held in the core, as for a trivalent atom, by pslibrary's PAW files with an added f projector that was set by agreement with VASP.", "Nothing tests how far the two crystals would react in time, or whether this interface could be grown. Other faces, endings or oxygen contents can give very different values."], "caution": "Some of these results are doubtful; see the notes after them.", "substrate": {"formula": "As2Se3", "space_group": "P2_1/c", "lattice_lengths_A": [4.306, 9.982, 12.828], "face": "(010)", "cells_in_the_ending": 1, "outer_planes_before_relaxing": "Se₂, As₂Se at 1.0 Å, As₂Se at 2.2 Å, Se₂ at 3.0 Å", "on_the_relaxed_bare_face": "each element's outermost atom lies at a depth of 0.0 Å for Se and 0.8 Å for As", "hse06_gap_eV": 1.96, "r2scan_rvv10_gap_without_spin_orbit_coupling_eV": 1.47, "spin_orbit_coupling_included": true, "bare_ionisation_energy_eV": 5.66, "bare_electron_affinity_eV": 3.69}, "film": {"formula": "PrMg2", "space_group": "Fd-3m", "lattice_lengths_A": [8.689, 8.689, 8.689], "face": "(110)", "cells_in_the_ending": 1, "outer_planes_before_relaxing": "Mg, Pr₂Mg₂ at 1.5 Å (the cut goes through a plane of Mg₂, and leaves it partly filled, with Mg)", "on_the_relaxed_bare_face": "each element's outermost atom lies at a depth of 0.0 Å for Mg and 1.5 Å for Pr", "note": "The lattice lengths are the unstrained crystal's, and the bare levels the strained film's.", "bare_work_function_eV": 3.59}, "fit": "2 cells of PrMg₂(110) on 2 of As₂Se₃(010), with [001] along [100], in 104.4 Å² and 148 atoms; the film is strained by −0.6% and −1.6% in the plane and +1.0% along its normal", "values": {"electron_barrier_eV": 1.3, "hole_barrier_eV": 0.66, "work_of_separation_J_per_m2": 4.94, "shortest_distance_across_A": 2.5, "interface_dipole_eV": -1.41}, "standard_errors": {}, "definitions": {"electron_barrier_eV": "The substrate's conduction edge less the Fermi level.", "hole_barrier_eV": "The Fermi level less the substrate's valence edge.", "work_of_separation_J_per_m2": "The energy to part the interface into two relaxed slabs, with the film still strained.", "shortest_distance_across_A": "The shortest distance between an atom of the substrate and one of the film.", "interface_dipole_eV": "How far joining raises the film's levels against the substrate's, from where a common vacuum level puts them."}, "search": ["the learned potential PET-MAD, with D3's dispersion, relaxed 32 placings of 3 pairs of endings, and has a work of separation of 2.25 J/m² for this one", "As₂Se₃ ends, before relaxing and in one cell of its face, in Se₂, As₂Se at 1.0 Å, As₂Se at 2.2 Å, Se₂ at 3.0 Å", "PrMg₂ ends, before relaxing and in one cell of its face, in Mg, Pr₂Mg₂ at 1.5 Å (the cut goes through a plane of Mg₂, and leaves it partly filled, with Mg)", "the potential has no spin, and was given La in place of Pr"], "other_endings": [], "bonding": "shortest distance across 2.50 Å (Mg–Se, the film's atom first); contacts within 1.17 times their covalent radii and 0.7 Å of both atoms' shortest: Mg–Se 23.9 per nm² at 2.50–2.98 Å, Mg–As 12.5 per nm² at 2.60–2.96 Å, Pr–As 11.5 per nm² at 2.85–3.56 Å, Pr–Se 14.4 per nm² at 2.87–3.18 Å", "structure": {"cell_A": [[8.613, 0.0, 0.0], [-0.109, 12.122, 0.0], [0.0, 0.0, 50.4]], "symbols": "Se Se As As Se Se As As Se Se Se Se As As Se Se As As Se Se Se Se As As Se Se As As Se Se Se Se As As Se Se As As Se Se Se Se As As Se Se As As Se Se Se Se As As Se Se As As Se Se Se Se As As Se Se As As Se Se Se Se As As Se Se As As Se Se Se Se As As Se Se As As Se Se Se Se As As Se Se As As Se Se Mg Pr Pr Mg Mg Mg Mg Pr Pr Mg Mg Mg Mg Pr Pr Mg Mg Mg Mg Pr Pr Mg Mg Mg Mg Pr Pr Mg Mg Mg Mg Pr Pr Mg Mg Mg Mg Pr Pr Mg Mg Mg Mg Pr Pr Mg Mg Mg", "substrate_atoms": 100, "positions_from_the_learned_potential_A": [[2.31, 10.37, 7.02], [2.38, 4.96, 7.18], [3.85, 12.05, 7.87], [3.94, 3.3, 8.01], [0.33, 7.64, 8.07], [2.53, 1.57, 9.01], [1.75, 9.35, 9.1], [1.75, 6.02, 9.22], [0.17, 11.0, 9.93], [0.22, 4.33, 10.11], [4.12, 7.92, 12.01], [4.18, 1.18, 12.29], [2.62, 6.2, 12.85], [2.61, 2.86, 13.07], [1.81, 10.65, 13.12], [4.01, 4.59, 14.08], [0.4, 8.92, 14.12], [0.52, 0.13, 14.34], [1.97, 7.25, 14.91], [2.02, 1.86, 15.19], [2.17, 10.26, 17.0], [2.23, 4.88, 17.28], [3.68, 11.99, 17.84], [3.8, 3.2, 18.06], [0.18, 7.53, 18.11], [2.39, 1.47, 19.07], [1.59, 9.26, 19.12], [1.58, 5.93, 19.33], [0.02, 10.94, 19.9], [0.07, 4.2, 20.18], [4.12, 7.92, 21.99], [4.18, 1.18, 22.27], [2.62, 6.2, 22.84], [2.61, 2.86, 23.05], [1.81, 10.65, 23.1], [4.01, 4.59, 24.06], [0.4, 8.92, 24.11], [0.52, 0.13, 24.32], [1.97, 7.25, 24.89], [2.02, 1.86, 25.17], [2.32, 10.24, 28.07], [1.97, 4.87, 27.54], [3.96, 11.71, 29.0], [3.75, 3.41, 27.81], [8.48, 7.55, 28.2], [2.66, 1.59, 29.12], [1.27, 8.76, 29.73], [1.13, 6.01, 29.63], [7.93, 11.11, 30.7], [8.13, 3.4, 30.71], [6.62, 10.37, 7.02], [6.69, 4.96, 7.18], [8.16, 12.05, 7.87], [8.25, 3.3, 8.01], [4.64, 7.64, 8.07], [6.84, 1.57, 9.01], [6.05, 9.35, 9.1], [6.05, 6.02, 9.22], [4.48, 11.0, 9.93], [4.52, 4.33, 10.11], [8.43, 7.92, 12.01], [8.48, 1.18, 12.29], [6.92, 6.2, 12.85], [6.91, 2.86, 13.07], [6.11, 10.65, 13.12], [8.32, 4.59, 14.08], [4.71, 8.92, 14.12], [4.82, 0.13, 14.34], [6.28, 7.25, 14.91], [6.33, 1.86, 15.19], [6.48, 10.26, 17.0], [6.53, 4.88, 17.28], [7.99, 11.99, 17.84], [8.1, 3.2, 18.06], [4.49, 7.53, 18.11], [6.7, 1.47, 19.07], [5.9, 9.26, 19.12], [5.89, 5.93, 19.33], [4.33, 10.94, 19.9], [4.38, 4.2, 20.18], [8.43, 7.92, 21.99], [8.48, 1.18, 22.27], [6.92, 6.2, 22.84], [6.91, 2.86, 23.05], [6.11, 10.65, 23.1], [8.32, 4.59, 24.06], [4.71, 8.92, 24.11], [4.82, 0.13, 24.32], [6.28, 7.25, 24.89], [6.33, 1.86, 25.17], [6.88, 10.12, 26.91], [6.86, 4.79, 27.41], [8.01, 11.73, 27.88], [8.15, 2.96, 28.16], [4.3, 7.06, 28.56], [6.3, 1.37, 28.34], [5.33, 8.8, 29.8], [5.3, 4.92, 29.28], [2.68, 10.32, 31.97], [3.0, 4.18, 31.67], [2.24, 4.23, 43.38], [7.78, 4.25, 41.83], [1.32, 1.2, 41.9], [4.45, 11.82, 41.91], [4.52, 2.72, 41.91], [6.76, 1.21, 40.45], [2.36, 4.24, 40.36], [3.54, 1.22, 38.83], [5.66, 4.23, 38.9], [0.27, 2.72, 38.83], [0.19, 11.82, 38.83], [2.42, 4.24, 37.28], [6.75, 1.21, 37.28], [7.86, 4.33, 35.69], [1.33, 1.23, 35.82], [4.51, 11.81, 35.73], [4.6, 2.74, 35.71], [6.59, 1.21, 34.08], [2.47, 4.32, 34.24], [3.39, 1.17, 31.98], [5.84, 4.24, 32.39], [0.45, 2.65, 32.97], [0.3, 11.85, 32.95], [6.71, 1.19, 30.91], [2.18, 10.29, 43.38], [7.73, 10.31, 41.83], [1.26, 7.26, 41.9], [4.5, 5.76, 41.91], [4.46, 8.78, 41.91], [6.71, 7.27, 40.45], [2.31, 10.3, 40.36], [3.48, 7.28, 38.83], [5.61, 10.29, 38.9], [0.21, 8.78, 38.83], [0.24, 5.76, 38.83], [2.37, 10.3, 37.28], [6.7, 7.27, 37.28], [7.7, 10.26, 35.77], [1.21, 7.22, 35.67], [4.61, 5.77, 35.7], [4.55, 8.75, 35.69], [6.66, 7.28, 33.93], [2.26, 10.26, 34.45], [3.28, 7.26, 31.46], [5.62, 10.26, 32.27], [0.29, 8.86, 32.49], [0.32, 5.72, 32.52], [7.13, 7.11, 30.48]], "relaxed_positions_A": [[2.31, 10.37, 7.02], [2.38, 4.96, 7.18], [3.85, 12.05, 7.87], [3.94, 3.3, 8.01], [0.33, 7.64, 8.07], [2.53, 1.57, 9.01], [1.75, 9.35, 9.1], [1.75, 6.02, 9.22], [0.17, 11.0, 9.93], [0.22, 4.33, 10.11], [4.12, 7.92, 12.01], [4.18, 1.18, 12.29], [2.62, 6.2, 12.85], [2.61, 2.86, 13.07], [1.81, 10.65, 13.12], [4.01, 4.59, 14.08], [0.4, 8.92, 14.12], [0.52, 0.13, 14.34], [1.97, 7.25, 14.91], [2.02, 1.86, 15.19], [2.17, 10.26, 17.0], [2.23, 4.88, 17.28], [3.68, 11.99, 17.84], [3.8, 3.2, 18.06], [0.18, 7.53, 18.11], [2.39, 1.47, 19.07], [1.59, 9.26, 19.12], [1.58, 5.93, 19.33], [0.02, 10.94, 19.9], [0.07, 4.2, 20.18], [4.12, 7.92, 21.99], [4.18, 1.18, 22.27], [2.62, 6.2, 22.84], [2.61, 2.86, 23.05], [1.81, 10.65, 23.1], [4.01, 4.59, 24.06], [0.4, 8.92, 24.11], [0.52, 0.13, 24.32], [1.97, 7.25, 24.89], [2.02, 1.86, 25.17], [0.97, 11.46, 27.75], [3.65, 3.32, 28.14], [1.08, 9.39, 28.98], [1.92, 2.61, 29.61], [8.74, 7.63, 27.73], [0.56, 0.8, 33.22], [0.34, 9.2, 33.32], [-2.74, 7.88, 31.46], [5.51, 11.37, 33.84], [8.13, 5.38, 30.84], [6.62, 10.37, 7.02], [6.69, 4.96, 7.18], [8.16, 12.05, 7.87], [8.25, 3.3, 8.01], [4.64, 7.64, 8.07], [6.84, 1.57, 9.01], [6.05, 9.35, 9.1], [6.05, 6.02, 9.22], [4.48, 11.0, 9.93], [4.52, 4.33, 10.11], [8.43, 7.92, 12.01], [8.48, 1.18, 12.29], [6.92, 6.2, 12.85], [6.91, 2.86, 13.07], [6.11, 10.65, 13.12], [8.32, 4.59, 14.08], [4.71, 8.92, 14.12], [4.82, 0.13, 14.34], [6.28, 7.25, 14.91], [6.33, 1.86, 15.19], [6.48, 10.26, 17.0], [6.53, 4.88, 17.28], [7.99, 11.99, 17.84], [8.1, 3.2, 18.06], [4.49, 7.53, 18.11], [6.7, 1.47, 19.07], [5.9, 9.26, 19.12], [5.89, 5.93, 19.33], [4.33, 10.94, 19.9], [4.38, 4.2, 20.18], [8.43, 7.92, 21.99], [8.48, 1.18, 22.27], [6.92, 6.2, 22.84], [6.91, 2.86, 23.05], [6.11, 10.65, 23.1], [8.32, 4.59, 24.06], [4.71, 8.92, 24.11], [4.82, 0.13, 24.32], [6.28, 7.25, 24.89], [6.33, 1.86, 25.17], [5.84, 11.85, 28.18], [6.92, 4.3, 27.78], [7.98, 12.43, 29.22], [9.22, 3.65, 27.71], [4.36, 7.24, 27.72], [6.2, 2.18, 31.49], [3.45, 8.8, 29.25], [2.68, 4.23, 31.61], [2.93, 11.08, 31.57], [3.37, 6.9, 33.82], [2.22, 4.85, 43.48], [7.77, 4.86, 41.93], [1.3, 1.81, 42.0], [4.43, 12.43, 42.02], [4.5, 3.34, 42.01], [6.75, 1.83, 40.55], [2.35, 4.86, 40.46], [3.52, 1.83, 38.94], [5.65, 4.85, 39.0], [0.25, 3.34, 38.93], [0.17, 12.44, 38.93], [2.41, 4.86, 37.38], [6.74, 1.83, 37.39], [7.76, 4.82, 35.9], [1.31, 1.8, 35.92], [4.38, 12.52, 35.92], [4.58, 3.31, 35.73], [6.8, 1.85, 34.14], [2.21, 4.59, 34.33], [3.53, 1.63, 32.63], [5.56, 5.08, 32.41], [0.13, 3.37, 32.35], [0.44, 10.86, 31.28], [5.89, 2.25, 28.81], [2.17, 10.91, 43.48], [7.71, 10.92, 41.93], [1.25, 7.87, 42.0], [4.49, 6.37, 42.02], [4.45, 9.4, 42.01], [6.69, 7.89, 40.55], [2.29, 10.92, 40.46], [3.47, 7.89, 38.94], [5.59, 10.91, 39.0], [0.2, 9.4, 38.93], [0.23, 6.38, 38.93], [2.35, 10.92, 37.38], [6.68, 7.89, 37.39], [7.71, 10.89, 35.72], [1.34, 7.85, 35.81], [4.71, 6.28, 35.95], [4.57, 9.46, 35.92], [6.67, 8.0, 34.04], [2.23, 10.88, 34.2], [2.18, 5.77, 29.06], [5.66, 10.64, 30.79], [3.29, 8.42, 31.82], [0.43, 6.56, 32.84], [6.63, 6.69, 29.04]], "largest_force_eV_per_A": 0.054}, "notes_on_the_results": {"warnings": ["The joined cell has rearranged, moving an atom of As in As₂Se₃ by 5.2 Å and an atom of Pr in PrMg₂ by 4.4 Å, and another search could end elsewhere.", "The crystals have begun to react or mix, and the values include that. These atoms have lost at least half of their shortest bonds to their own crystal, and are bonded to the other: 1 As of As₂Se₃ (from Se to Pr), 10 Se of As₂Se₃ (from As to Mg), 4 As of As₂Se₃ (from Se to Mg), 3 Mg of PrMg₂ (from Mg to Se), 1 Pr of PrMg₂ (from Mg to Se) and 1 Pr of PrMg₂ (from Mg to As)."]}, "run_times": ["structure search with the learned potential PET-MAD and D3 (148 atoms): 539 s on 16 vCPUs (AMD EPYC).", "r²SCAN+rVV10 potentials and edges of a bulk crystal in our DFT code (20 atoms): 7 s on 16 vCPUs (AMD EPYC).", "HSE06 band edges of a bulk crystal in our DFT code (20 atoms): 35 s on 16 vCPUs (AMD EPYC).", "r²SCAN+rVV10 relaxation of a slab in our DFT code, 5 runs (48 to 148 atoms): 37 to 3,243 s each on 16 vCPUs (AMD EPYC, Intel Xeon).", "r²SCAN+rVV10 single point of a slab in our DFT code, 3 runs (48 to 148 atoms): 65 to 634 s each on 16 vCPUs (AMD EPYC, Intel Xeon)."]}